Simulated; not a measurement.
{"series": "Local modes of Al_In–N_O in bixbyite In₂O₃, by charge", "what_changes": "the charge", "about": "These values are gathered from the members' own records, and the series may have further members that aren't given here. A pair of members is compared in the methods that have both. The methods disagree on it if two put it in opposite orders, each by more than any stated margin, and it's otherwise too close to tell if one is within that margin. Signs are counted likewise. A percentage is null where the mean size is within the margin. Agreement between methods doesn't show that they're right.", "quantities": [{"quantity": "the harmonic wavenumber of the highest local vibrational mode of the defect's light atoms and their neighbours, in cm⁻¹", "methods_and_checks": ["Plane-wave PAW DFT in VASP, by finite displacements, in cells of 64 to 224 sites. Each method relaxes the defect itself, on one fixed lattice. A mode counts as local only outside the host's phonon bands, so a defect with none may still vibrate faster than one whose mode lies in a gap between them. Another method's value is for the mode that is highest in r²SCAN, though it may not be that method's own highest. It's r²SCAN's value times their ratio, which may be from a smaller cell or fewer k-points. A small v is a vacancy. For modes of heavier atoms, r²SCAN passed a check against 45 measured lines in semiconductors, with none in an oxide. It found no mode for one. Its harmonic values of the rest were 2.0% off on average and 9% at worst, and its changes between defects in one host were 8% off, with the right sign in 269 of the 270 that were over 3%. HSE06 was about 2% off, and PBEsol and RPBE 3 to 4% too low."], "members": [{"member": "0", "note": "In r²SCAN it lies 2% above the host's phonon bands, but so near them that the longest longitudinal optical waves, which the cell lacks, may reach it. The light atom with the largest share is N (54%), which is nearest to Al at 2.01 Å and In at 2.16 Å.", "r²SCAN": 638.0, "HSE06": 639.0, "PBEsol": 614.0, "RPBE": 637.0}, {"member": "+2", "note": "In r²SCAN it lies 63% above the host's phonon bands. The light atom with the largest share is N (52%), which is nearest to O at 1.38 Å and Al at 1.90 Å.", "r²SCAN": 1024.0, "HSE06": 1118.0, "PBEsol": 1054.0, "RPBE": 1007.0}], "agreement": {"margin": 10.0, "all methods": {"on_each_member's_sign": {"agree": 2, "disagree": 0}, "on_each_pair's_order": {"agree": 1, "disagree": 0}}, "HSE06 against r²SCAN": {"on_each_member's_sign": {"agree": 2, "disagree": 0}, "on_each_pair's_order": {"agree": 1, "disagree": 0}, "mean_difference": 47.5, "mean_absolute_difference_as_percent_of_the_mean_size": 5.7, "mean_absolute_difference_in_changes_between_members_as_percent_of_their_mean_size": 24.1}, "PBEsol against r²SCAN": {"on_each_member's_sign": {"agree": 2, "disagree": 0}, "on_each_pair's_order": {"agree": 1, "disagree": 0}, "mean_difference": 3.0, "mean_absolute_difference_as_percent_of_the_mean_size": 3.2, "mean_absolute_difference_in_changes_between_members_as_percent_of_their_mean_size": 14.0}, "RPBE against r²SCAN": {"on_each_member's_sign": {"agree": 2, "disagree": 0}, "on_each_pair's_order": {"agree": 1, "disagree": 0}, "mean_difference": -9.0, "mean_absolute_difference_as_percent_of_the_mean_size": 1.1, "mean_absolute_difference_in_changes_between_members_as_percent_of_their_mean_size": 4.1}}}]}